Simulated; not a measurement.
{"subject": "Diffusion of P in place of Si, with one Si vacancy, along the (211) twin boundary of WSi2 (C11b)", "series": ["Vacancies, alone or with a guest, diffusing along the (211) twin boundary of WSi2 (C11b), in which the moving element changes", "Diffusion of P in place of Si, with one Si vacancy, along grain boundaries of WSi2 (C11b), in which the boundary changes"], "method": "Plane-wave PAW r²SCAN, at a cutoff of 330 eV, with no spin–orbit coupling, zero-point energy, tunnelling or entropy. The periodic cell has 162 sites and one defect, 8.4 Å from its images. Its size is fixed, as are the atoms at its second boundary, 12.9 Å away. The perfect crystal's cell has 81 sites, and meshes that are about as dense. The perfect crystal's lowest form was also relaxed in r²SCAN in a cell of 432 sites. That changes its lowest energy by -0.36 eV in r²SCAN, -0.30 eV in PBEsol and -0.30 eV in RPBE, and the segregation energies count from there. The perfect crystal's barriers are still the smaller cell's. A learned potential proposed the defect's forms and the hops between them, some of several atoms at once, within about 4.5 Å of the boundary. An optimiser of ours then relaxed on r²SCAN's forces the forms that might be lowest, and the forms and saddles of the lowest routes, aiming at 0.03 eV/Å, on 4 k-points and with a Gaussian smearing of 0.25 eV. Those runs had no spin. It passed by those of the host's hops that the potential, corrected by the case's DFT results, put about 0.3 eV or more under their route's top. Hops in which atoms pass from site to site in a ring round the cell, or that take an antisite about half its width from the rest of the defect, were left out. Each relaxed hop was traced from end to end, in steps that move no atom by more than about 1 Å, so a short one may have no points but its ends and its top. No frequencies were calculated. Each energy is a single point on 27 k-points, with a search for lower electronic states, extrapolated from a smearing of 0.15 eV. There the program solves a few k-points and interpolates to the rest, and the search's trials take a coarser mesh. The other methods are such single points on r²SCAN's deciding structures, on 27 k-points, scaled to their own volume of WSi2: PBEsol (330 eV, lengths × 0.9988) and RPBE (330 eV, lengths × 1.011). Lengths, charges and moments are r²SCAN's. A route is a chain of hops that carries P on without end, at least partly along the named direction, and its migration barrier is its highest point over that defect's lowest form. A guest and its vacancy or extra atom travel together, within about half the cell's width, so routes on which they part are left out. Of the host's atoms only Si was sent from site to site, so forms and routes with antisites weren't sought, though any that turned up count. They could raise or lower the barrier. Each migration barrier counts from the lowest state in its own cell, so where the boundary binds the mover it can have a higher one than the crystal and still carry more.", "known_errors": "In random cases without a gap, a second search, twice as hard and on another potential, changed the easiest direction's value by 0.03 eV on average (2% of the mean value), and by over 0.1 eV in 4 of 32, and the other direction's by 0.02 eV on average (1% of the mean value), and by over 0.1 eV in 3 of 32. In tests, mostly of metals' grain boundaries, a new search in a cell of about twice the area changed the easiest direction's value by 0.15 eV on average (8% of the mean value), and by over 0.1 eV in 7 of 12, and the other direction's by 0.13 eV on average (6% of the mean value), and by over 0.1 eV in 3 of 11. One ordered boundary or interface at 0 K isn't a real one, which is more disordered and has many routes. In MoSi2 and WSi2 a defect's energy can converge slowly with the cell's size. So a weak binding's sign may differ at a lower coverage. ", "lab_check": "Too few measurements could be compared to pass or fail our migration barriers in conducting compounds. The mean error of r²SCAN was 1.56 eV for 3 loosely measured activation energies of guests in films of TiN (205% of their size, with all of ours too high). Such measurements disagree widely, and a film may have open gaps between its grains.", "clean_boundary": {"method": "r²SCAN", "crystal": "C11b", "disorientation_deg": 42.16, "energy_J_m2": 1.596, "excess_volume_A": 0.22, "work_of_separation_J_m2": 3.33, "roomiest_hole_radius_A": 2.23, "roomiest_hole_radius_in_the_bulk_A": 1.74, "repeat_in_coincidence_cells": 1, "found_by": "A search of 1,173 trials on interatomic potentials, ranked by the learned PET-MAD, varied the grains' slide, the boundary's number of atoms and its repeat, at the crystal's composition. r²SCAN relaxed the lowest candidates, and this is the lowest of those that ended soundly, or the simplest that ties with it."}, "in_the_perfect_crystal": [{"defect": "P in place of Si, with one Si vacancy", "searched": {"PET-MAD": {"starts": 42, "forms": 12, "paths": 34}, "r²SCAN": {"forms": 10, "paths": 2, "further_tops_looked_at": 5}}, "forms": [{"form": "A", "P": {"neighbours_A": {"W": [2.52, 2.52, 2.52, 2.52, 2.82], "Si": [2.76, 2.76, 2.76, 2.76, 3.23, 3.23, 3.23, 3.23]}, "next_atom_beyond_those_A": 3.93, "Voronoi_volume_A3": 15.2, "from_the_nearest_Si_site_A": 0.23, "Bader_charge_e": -0.8}, "emptiest_Si_site_before_it_was_emptied": {"neighbours_A": {"Si": [2.58, 2.63, 2.63, 2.63, 2.63, 3.21, 3.21, 3.21, 3.21], "W": [2.61, 2.61, 2.61, 2.61, 2.61]}, "next_atom_beyond_those_A": 4.12, "Voronoi_volume_A3": 13.4}, "nearest_atom_to_that_site_now_A": 2.34, "P_to_that_A": 2.34, "over_the_lowest_form_eV": {"r²SCAN": 0.0}}, {"form": "B", "P": {"neighbours_A": {"W": [2.49, 2.6, 2.6, 2.6, 2.71], "Si": [2.61, 2.61, 2.64, 2.76]}, "next_atom_beyond_those_A": 3.05, "Voronoi_volume_A3": 14.8, "from_the_nearest_Si_site_A": 0.14, "Bader_charge_e": -0.74}, "emptiest_Si_site_before_it_was_emptied": {"neighbours_A": {"Si": [2.58, 2.63, 2.63, 2.63, 2.63, 3.21, 3.21, 3.21, 3.21], "W": [2.61, 2.61, 2.61, 2.61, 2.61]}, "next_atom_beyond_those_A": 4.12, "Voronoi_volume_A3": 13.4}, "nearest_atom_to_that_site_now_A": 2.43, "P_to_that_A": 2.5, "over_the_lowest_form_eV": {"r²SCAN": 0.21}}, {"form": "C", "P": {"neighbours_A": {"W": [2.54, 2.54, 2.59, 2.6, 2.63], "Si": [2.59, 2.62, 2.62, 2.7, 2.7]}, "next_atom_beyond_those_A": 3.22, "Voronoi_volume_A3": 13.6, "from_the_nearest_Si_site_A": 0.07, "Bader_charge_e": -0.82}, "emptiest_Si_site_before_it_was_emptied": {"neighbours_A": {"Si": [2.58, 2.63, 2.63, 2.63, 2.63, 3.21, 3.21, 3.21, 3.21], "W": [2.61, 2.61, 2.61, 2.61, 2.61]}, "next_atom_beyond_those_A": 4.12, "Voronoi_volume_A3": 13.4}, "nearest_atom_to_that_site_now_A": 2.43, "P_to_that_A": 3.15, "over_the_lowest_form_eV": {"r²SCAN": 0.23}}, {"form": "D", "P": {"neighbours_A": {"Si": [2.33, 2.33], "W": [2.36, 2.37]}, "next_atom_beyond_those_A": 2.81, "Voronoi_volume_A3": 16.2, "from_the_nearest_Si_site_A": 1.42, "Bader_charge_e": -0.95}, "emptiest_Si_site_before_it_was_emptied": {"neighbours_A": {"Si": [2.58, 2.63, 2.63, 2.63, 2.63, 3.21, 3.21, 3.21, 3.21], "W": [2.61, 2.61, 2.61, 2.61, 2.61]}, "next_atom_beyond_those_A": 4.12, "Voronoi_volume_A3": 13.4}, "nearest_atom_to_that_site_now_A": 1.43, "P_to_that_A": 1.43, "over_the_lowest_form_eV": {"r²SCAN": 0.83}}], "main_hops": [{"hop": 1, "between_forms": ["B", "D"], "atoms_that_move_A": [["P", 1.3]], "P_at_the_top": {"neighbours_A": {"W": [2.34, 2.37, 2.68], "Si": [2.35, 2.44, 2.9]}, "next_atom_beyond_those_A": 3.0, "Voronoi_volume_A3": 16.2, "Bader_charge_e": -0.79}, "top_over_its_two_ends_eV": {"r²SCAN": [0.65, 0.02]}, "top_over_the_lowest_form_eV": {"r²SCAN": 0.85}}, {"hop": 2, "between_forms": ["B", "C"], "atoms_that_move_A": [["Si", 2.38]], "Si_at_the_top": {"neighbours_A": {"W": [2.37, 2.38], "Si": [2.4, 2.4]}, "next_atom_beyond_those_A": 2.86, "Voronoi_volume_A3": 16.4, "Bader_charge_e": 0.09}, "top_over_its_two_ends_eV": {"r²SCAN": [0.77, 0.74]}, "top_over_the_lowest_form_eV": {"r²SCAN": 0.98}}], "lowest_route_in_any_direction": {"hops_in_a_repeat": 12, "repeat_A": 4.54, "highest_hop": 2, "migration_barrier_eV": {"r²SCAN": 0.98, "PBEsol": 0.96, "RPBE": 0.89}}}], "at_the_boundary": [{"defect": "P in place of Si, with one Si vacancy", "searched": {"PET-MAD": {"starts": 169, "forms": 151, "paths": 238}, "r²SCAN": {"forms": 39, "paths": 19, "further_tops_looked_at": 6}}, "forms": [{"form": "A", "P": {"height_A": 0.0, "neighbours_A": {"W": [2.34, 2.4, 2.4, 2.5], "Si": [2.4, 2.4, 2.69, 2.83, 2.83]}, "next_atom_beyond_those_A": 3.37, "Voronoi_volume_A3": 13.0, "from_the_nearest_Si_site_A": 0.12, "Bader_charge_e": -1.02}, "emptiest_Si_site_before_it_was_emptied": {"height_A": 0.0, "neighbours_A": {"Si": [2.57, 2.67, 2.67, 2.73, 2.73], "W": [2.63, 2.63, 2.7, 2.75]}, "next_atom_beyond_those_A": 3.18, "Voronoi_volume_A3": 15.3}, "nearest_atom_to_that_site_now_A": 2.39, "P_to_that_A": 5.02, "over_the_lowest_form_eV": {"r²SCAN": 0.0}}, {"form": "B", "P": {"height_A": 1.18, "neighbours_A": {"Si": [2.34, 2.54, 2.66, 2.77, 2.81], "W": [2.45, 2.54, 2.6, 2.61]}, "next_atom_beyond_those_A": 3.06, "Voronoi_volume_A3": 13.8, "from_the_nearest_Si_site_A": 0.04, "Bader_charge_e": -0.99}, "emptiest_Si_site_before_it_was_emptied": {"height_A": 0.0, "neighbours_A": {"Si": [2.4, 2.4, 2.57, 2.78, 2.78], "W": [2.47, 2.48, 2.48, 2.5]}, "next_atom_beyond_those_A": 3.38, "Voronoi_volume_A3": 13.2}, "nearest_atom_to_that_site_now_A": 2.18, "P_to_that_A": 3.39, "over_the_lowest_form_eV": {"r²SCAN": 0.12}}, {"form": "C", "P": {"height_A": 1.21, "neighbours_A": {"Si": [2.4, 2.5, 2.65, 2.75, 2.84], "W": [2.43, 2.54, 2.57, 2.58]}, "next_atom_beyond_those_A": 3.05, "Voronoi_volume_A3": 13.6, "from_the_nearest_Si_site_A": 0.03, "Bader_charge_e": -0.93}, "emptiest_Si_site_before_it_was_emptied": {"height_A": 0.0, "neighbours_A": {"Si": [2.4, 2.4, 2.57, 2.78, 2.78], "W": [2.47, 2.48, 2.48, 2.5]}, "next_atom_beyond_those_A": 3.38, "Voronoi_volume_A3": 13.2}, "nearest_atom_to_that_site_now_A": 2.17, "P_to_that_A": 4.28, "over_the_lowest_form_eV": {"r²SCAN": 0.12}}, {"form": "D", "P": {"height_A": 0.0, "neighbours_A": {"W": [2.39, 2.41, 2.41, 2.5], "Si": [2.4, 2.4, 2.62, 2.81, 2.81]}, "next_atom_beyond_those_A": 3.36, "Voronoi_volume_A3": 13.0, "from_the_nearest_Si_site_A": 0.08, "Bader_charge_e": -1.04}, "emptiest_Si_site_before_it_was_emptied": {"height_A": 0.0, "neighbours_A": {"Si": [2.4, 2.4, 2.57, 2.78, 2.78], "W": [2.47, 2.48, 2.48, 2.5]}, "next_atom_beyond_those_A": 3.38, "Voronoi_volume_A3": 13.2}, "nearest_atom_to_that_site_now_A": 2.19, "P_to_that_A": 4.52, "over_the_lowest_form_eV": {"r²SCAN": 0.13}}, {"form": "E", "P": {"height_A": 1.22, "neighbours_A": {"Si": [2.41, 2.51, 2.68, 2.78, 2.79, 3.05, 3.06], "W": [2.42, 2.54, 2.58, 2.59]}, "next_atom_beyond_those_A": 3.42, "Voronoi_volume_A3": 13.7, "from_the_nearest_Si_site_A": 0.06, "Bader_charge_e": -0.92}, "emptiest_Si_site_before_it_was_emptied": {"height_A": 0.0, "neighbours_A": {"Si": [2.4, 2.4, 2.57, 2.78, 2.78], "W": [2.47, 2.48, 2.48, 2.5]}, "next_atom_beyond_those_A": 3.38, "Voronoi_volume_A3": 13.2}, "nearest_atom_to_that_site_now_A": 2.18, "P_to_that_A": 4.18, "over_the_lowest_form_eV": {"r²SCAN": 0.15}}, {"form": "F", "P": {"height_A": 1.96, "neighbours_A": {"Si": [2.44, 2.6, 2.66, 2.7, 2.7], "W": [2.51, 2.53, 2.54, 2.57, 2.63]}, "next_atom_beyond_those_A": 3.22, "Voronoi_volume_A3": 13.3, "from_the_nearest_Si_site_A": 0.05, "Bader_charge_e": -0.84}, "emptiest_Si_site_before_it_was_emptied": {"height_A": 1.21, "neighbours_A": {"Si": [2.43, 2.51, 2.62, 2.67, 2.73], "W": [2.48, 2.6, 2.61, 2.67]}, "next_atom_beyond_those_A": 3.06, "Voronoi_volume_A3": 13.9}, "nearest_atom_to_that_site_now_A": 2.31, "P_to_that_A": 3.99, "over_the_lowest_form_eV": {"r²SCAN": 0.41}}, {"form": "G", "P": {"height_A": 0.1, "neighbours_A": {"Si": [2.36, 2.48, 2.6, 2.88], "W": [2.38, 2.4, 2.48, 2.52]}, "next_atom_beyond_those_A": 3.36, "Voronoi_volume_A3": 14.2, "from_the_nearest_Si_site_A": 0.12, "Bader_charge_e": -1.03}, "emptiest_Si_site_before_it_was_emptied": {"height_A": 2.45, "neighbours_A": {"Si": [2.58, 2.59, 2.64, 2.66, 2.78, 3.09, 3.18, 3.2, 3.24], "W": [2.58, 2.61, 2.62, 2.63, 2.74]}, "next_atom_beyond_those_A": 4.09, "Voronoi_volume_A3": 13.9}, "nearest_atom_to_that_site_now_A": 2.44, "P_to_that_A": 2.68, "over_the_lowest_form_eV": {"r²SCAN": 0.72}}, {"form": "H", "P": {"height_A": 1.24, "neighbours_A": {"W": [2.4, 2.58, 2.6, 2.64], "Si": [2.42, 2.49, 2.68, 2.73, 2.8, 3.09]}, "next_atom_beyond_those_A": 3.51, "Voronoi_volume_A3": 14.2, "from_the_nearest_Si_site_A": 0.14, "Bader_charge_e": -0.94}, "emptiest_Si_site_before_it_was_emptied": {"height_A": 2.45, "neighbours_A": {"Si": [2.58, 2.59, 2.64, 2.66, 2.78, 3.09, 3.18, 3.2, 3.24], "W": [2.58, 2.61, 2.62, 2.63, 2.74]}, "next_atom_beyond_those_A": 4.09, "Voronoi_volume_A3": 13.9}, "nearest_atom_to_that_site_now_A": 2.43, "P_to_that_A": 2.96, "over_the_lowest_form_eV": {"r²SCAN": 0.85}}, {"form": "I", "P": {"height_A": 1.25, "neighbours_A": {"Si": [2.2, 2.43], "W": [2.48, 2.5, 2.58, 2.7]}, "next_atom_beyond_those_A": 3.21, "Voronoi_volume_A3": 16.1, "from_the_nearest_Si_site_A": 1.46, "Bader_charge_e": -1.18}, "emptiest_Si_site_before_it_was_emptied": {"height_A": 2.45, "neighbours_A": {"Si": [2.58, 2.59, 2.64, 2.66, 2.78, 3.09, 3.18, 3.2, 3.24], "W": [2.58, 2.61, 2.62, 2.63, 2.74]}, "next_atom_beyond_those_A": 4.09, "Voronoi_volume_A3": 13.9}, "nearest_atom_to_that_site_now_A": 1.49, "P_to_that_A": 1.49, "over_the_lowest_form_eV": {"r²SCAN": 0.89}}, {"form": "J", "P": {"height_A": 2.01, "neighbours_A": {"Si": [2.47, 2.77, 2.77, 2.8], "W": [2.47, 2.49, 2.56, 2.57, 2.87]}, "next_atom_beyond_those_A": 3.24, "Voronoi_volume_A3": 15.3, "from_the_nearest_Si_site_A": 0.24, "Bader_charge_e": -0.85}, "emptiest_Si_site_before_it_was_emptied": {"height_A": 2.45, "neighbours_A": {"Si": [2.58, 2.59, 2.64, 2.66, 2.78, 3.09, 3.18, 3.2, 3.24], "W": [2.58, 2.61, 2.62, 2.63, 2.74]}, "next_atom_beyond_those_A": 4.09, "Voronoi_volume_A3": 13.9}, "nearest_atom_to_that_site_now_A": 2.34, "P_to_that_A": 2.34, "over_the_lowest_form_eV": {"r²SCAN": 0.94}}], "main_hops": [{"hop": 1, "between_forms": ["I", "G"], "atoms_that_move_A": [["P", 1.39]], "P_at_the_top": {"height_A": 0.66, "neighbours_A": {"Si": [2.2, 2.42], "W": [2.4, 2.44, 2.48]}, "next_atom_beyond_those_A": 2.93, "Voronoi_volume_A3": 15.8, "Bader_charge_e": -1.19}, "top_over_its_two_ends_eV": {"r²SCAN": [0.43, 0.59]}, "top_over_the_lowest_form_eV": {"r²SCAN": 1.32}}, {"hop": 2, "between_forms": ["C", "one that isn't listed"], "atoms_that_move_A": [["Si", 2.48]], "Si_at_the_top": {"height_A": 0.79, "neighbours_A": {"Si": [2.22, 2.37], "W": [2.44, 2.54, 2.57]}, "next_atom_beyond_those_A": 2.96, "Voronoi_volume_A3": 16.2}, "top_over_the_lowest_form_eV": {"r²SCAN": 1.35}}, {"hop": 3, "between_forms": ["E", "H"], "atoms_that_move_A": [["Si", 2.5]], "Si_at_the_top": {"height_A": 0.75, "neighbours_A": {"Si": [2.22, 2.37], "W": [2.44, 2.52, 2.56]}, "next_atom_beyond_those_A": 2.98, "Voronoi_volume_A3": 16.1}, "top_over_its_two_ends_eV": {"r²SCAN": [1.21, 0.52]}, "top_over_the_lowest_form_eV": {"r²SCAN": 1.36}}, {"hop": 4, "between_forms": ["one that isn't listed", "G"], "atoms_that_move_A": [["Si", 2.48]], "Si_at_the_top": {"height_A": 2.55, "neighbours_A": {"Si": [2.36, 2.45], "W": [2.36, 2.43, 2.72], "P": [2.45]}, "next_atom_beyond_those_A": 3.09, "Voronoi_volume_A3": 16.1, "Bader_charge_e": 0.13}, "top_over_the_lowest_form_eV": {"r²SCAN": 1.36}}, {"hop": 5, "between_forms": ["F", "J"], "atoms_that_move_A": [["Si", 2.88]], "Si_at_the_top": {"height_A": 1.49, "neighbours_A": {"Si": [2.22, 2.41], "W": [2.47, 2.53, 2.59]}, "next_atom_beyond_those_A": 2.88, "Voronoi_volume_A3": 16.4, "Bader_charge_e": -0.31}, "top_over_its_two_ends_eV": {"r²SCAN": [1.02, 0.49]}, "top_over_the_lowest_form_eV": {"r²SCAN": 1.43}}], "lowest_route_along_[1-20]": {"hops_in_a_repeat": 27, "repeat_A": {"[1-20]": 7.18, "[21-5]": 0.0}, "highest_hop": 3, "migration_barrier_eV": {"r²SCAN": 1.36, "PBEsol": 1.38, "RPBE": 1.24}}, "lowest_route_along_[21-5]": {"hops_in_a_repeat": 13, "repeat_A": {"[1-20]": 2.15, "[21-5]": 3.97}, "highest_hop": 5, "migration_barrier_eV": {"r²SCAN": 1.43, "PBEsol": 1.55, "RPBE": 1.37}}}], "result": {"in the perfect crystal": {"migration_barrier_eV": {"r²SCAN": 0.98, "PBEsol": 0.96, "RPBE": 0.89}}, "along [1-20]": {"migration_barrier_eV": {"r²SCAN": 1.36, "PBEsol": 1.38, "RPBE": 1.24}}, "along [21-5]": {"migration_barrier_eV": {"r²SCAN": 1.43, "PBEsol": 1.55, "RPBE": 1.37}}, "segregation_energy_eV_negative_if_bound": {"r²SCAN": -0.69, "PBEsol": -0.72, "RPBE": -0.57}, "easiest_direction_less_the_perfect_crystal_eV": {"r²SCAN": 0.39, "PBEsol": 0.42, "RPBE": 0.35}, "agreement": "The methods agree on the sign. In r²SCAN, PBEsol and RPBE the migration barrier is higher along the boundary. They span 0.07 eV, or 17% of the largest.", "log10_rates": {"about": "The common logarithm of (kT/h) exp(−E/kT), per second, with that migration barrier as E. The prefactor is assumed, and entropies and correlation are left out, so it may be off by a few powers of ten. It's for a defect that is already there.", "at_100_C": {"easiest direction": {"r²SCAN": -5.5, "PBEsol": -5.7, "RPBE": -3.9, "spread": 1.8}, "perfect crystal": {"r²SCAN": -0.3, "PBEsol": -0.1, "RPBE": 0.9, "spread": 1.2}}, "at_400_C": {"easiest direction": {"r²SCAN": 3.0, "PBEsol": 2.8, "RPBE": 3.9, "spread": 1.1}, "perfect crystal": {"r²SCAN": 5.8, "PBEsol": 6.0, "RPBE": 6.5, "spread": 0.7}}}}, "structures": {"of": "P in place of Si, with one Si vacancy, at the boundary, relaxed in r²SCAN", "cell_A": [[9.3358, 3.9674, 0.0], [-2.8725, 7.9348, 0.0], [0.0, 0.0, 25.8618]], "boundary_at_z_A": 12.93, "symbols": "W W W W W W W W W Si Si Si Si Si Si Si Si Si Si Si Si Si Si Si Si Si Si W W W W W W W W W W W W W W W W W W W W W W W W W W W W W W W W W W W W W W W W W W W W W Si Si Si Si Si Si Si Si Si Si Si Si Si Si Si Si Si Si Si Si Si Si Si Si Si Si Si Si Si Si Si Si Si Si Si Si Si Si Si Si Si Si Si Si Si Si Si Si Si Si Si Si Si Si Si Si Si Si Si Si Si Si Si Si Si Si Si Si Si Si Si Si Si Si Si Si Si Si Si Si Si Si Si Si Si Si Si Si P", "lowest_form_A": [[5.83, -1.08, 0.0], [2.89, -0.89, 1.57], [2.89, -0.89, 24.29], [7.98, 2.88, 0.0], [5.04, 3.08, 1.57], [5.04, 3.08, 24.29], [10.14, 6.85, 0.0], [7.2, 7.05, 1.57], [7.2, 7.05, 24.29], [1.05, 0.14, 0.0], [3.85, -2.56, 0.0], [2.86, 1.69, 1.21], [5.04, 0.48, 1.99], [5.04, 0.48, 23.87], [2.86, 1.69, 24.65], [3.21, 4.11, 0.0], [6.0, 1.41, 0.0], [5.01, 5.66, 1.21], [7.2, 4.45, 1.99], [7.2, 4.45, 23.87], [5.01, 5.66, 24.65], [5.36, 8.08, 0.0], [8.16, 5.38, 0.0], [7.16, 9.62, 1.21], [9.35, 8.41, 1.99], [9.35, 8.41, 23.87], [7.16, 9.62, 24.65], [2.14, 3.31, 2.96], [4.31, -0.4, 4.34], [1.44, -0.13, 5.77], [5.74, 0.13, 7.16], [2.88, 0.39, 8.6], [5.05, -3.32, 9.97], [4.33, 0.9, 11.38], [1.51, 1.18, 12.93], [4.33, 0.9, 14.48], [5.05, -3.32, 15.89], [2.88, 0.39, 17.26], [5.75, 0.13, 18.7], [1.44, -0.13, 20.09], [4.31, -0.4, 21.52], [2.14, 3.31, 22.91], [4.3, 7.28, 2.96], [6.46, 3.57, 4.34], [3.59, 3.83, 5.76], [7.9, 4.1, 7.16], [5.03, 4.36, 8.55], [7.19, 0.65, 9.97], [6.38, 4.87, 11.31], [3.5, 5.01, 12.93], [6.38, 4.87, 14.55], [7.19, 0.65, 15.9], [5.03, 4.36, 17.31], [7.9, 4.1, 18.7], [3.6, 3.83, 20.1], [6.47, 3.57, 21.52], [4.3, 7.28, 22.91], [6.45, 11.25, 2.96], [8.62, 7.54, 4.34], [5.75, 7.8, 5.76], [10.06, 8.06, 7.16], [7.19, 8.33, 8.58], [9.35, 4.62, 9.95], [8.6, 8.82, 11.38], [5.67, 8.94, 12.93], [8.61, 8.82, 14.48], [9.35, 4.62, 15.91], [7.19, 8.33, 17.28], [10.06, 8.06, 18.7], [5.75, 7.8, 20.1], [8.62, 7.54, 21.52], [6.45, 11.25, 22.91], [5.06, -2.06, 2.45], [2.13, 0.74, 3.43], [4.32, 2.17, 3.86], [4.3, -2.95, 4.85], [1.44, 2.44, 5.27], [3.59, 1.26, 6.24], [3.6, -1.27, 6.71], [5.74, -2.44, 7.66], [2.88, 2.94, 8.09], [2.86, -2.18, 9.09], [5.06, -0.75, 9.51], [2.11, 2.06, 10.47], [2.16, -0.47, 10.98], [4.35, -1.71, 11.72], [6.19, -0.13, 12.93], [4.35, -1.71, 14.15], [2.16, -0.47, 14.88], [2.11, 2.06, 15.39], [5.06, -0.75, 16.36], [2.86, -2.18, 16.77], [2.88, 2.94, 17.77], [5.74, -2.44, 18.2], [3.6, -1.27, 19.16], [3.59, 1.26, 19.62], [1.45, 2.44, 20.59], [4.3, -2.95, 21.02], [4.32, 2.17, 22.0], [2.13, 0.74, 22.43], [5.06, -2.06, 23.41], [7.22, 1.9, 2.45], [4.29, 4.71, 3.42], [6.47, 6.14, 3.86], [6.46, 1.02, 4.84], [3.6, 6.41, 5.27], [5.74, 5.24, 6.23], [5.75, 2.7, 6.7], [7.9, 1.53, 7.67], [5.04, 6.92, 8.1], [5.04, 1.79, 9.07], [7.22, 3.23, 9.52], [4.3, 6.02, 10.47], [4.3, 3.48, 10.92], [6.58, 2.34, 11.74], [5.5, 6.5, 12.93], [6.58, 2.34, 14.13], [4.31, 3.48, 14.95], [4.3, 6.02, 15.39], [7.22, 3.23, 16.34], [5.04, 1.79, 16.79], [5.04, 6.92, 17.77], [7.9, 1.53, 18.19], [5.75, 2.7, 19.16], [5.75, 5.24, 19.63], [3.6, 6.41, 20.59], [6.46, 1.02, 21.02], [6.47, 6.14, 22.0], [4.29, 4.71, 22.44], [7.22, 1.9, 23.41], [9.37, 5.87, 2.45], [6.44, 8.68, 3.43], [8.63, 10.11, 3.87], [8.62, 4.99, 4.85], [5.76, 10.38, 5.27], [7.9, 9.2, 6.24], [7.9, 6.67, 6.71], [10.05, 5.5, 7.67], [7.19, 10.88, 8.1], [7.17, 5.77, 9.06], [9.35, 7.19, 9.54], [6.42, 10.01, 10.55], [6.47, 7.44, 10.95], [8.61, 6.15, 11.74], [10.41, 7.75, 12.92], [7.48, 10.57, 12.93], [8.61, 6.15, 14.12], [6.47, 7.44, 14.91], [6.42, 10.01, 15.31], [9.35, 7.19, 16.32], [7.17, 5.77, 16.8], [7.19, 10.88, 17.76], [10.05, 5.5, 18.19], [7.9, 6.67, 19.15], [7.9, 9.2, 19.62], [5.76, 10.38, 20.59], [8.62, 4.99, 21.02], [8.63, 10.11, 22.0], [6.44, 8.68, 22.44], [9.37, 5.87, 23.41], [3.44, 2.51, 12.93]], "top_of_the_easiest_route_A": [[5.83, -1.08, 0.0], [2.89, -0.89, 1.57], [2.89, -0.89, 24.29], [7.98, 2.88, 0.0], [5.04, 3.08, 1.57], [5.04, 3.08, 24.29], [10.14, 6.85, 0.0], [7.2, 7.05, 1.57], [7.2, 7.05, 24.29], [1.05, 0.14, 0.0], [3.85, -2.56, 0.0], [2.86, 1.69, 1.21], [5.04, 0.48, 1.99], [5.04, 0.48, 23.87], [2.86, 1.69, 24.65], [3.21, 4.11, 0.0], [6.0, 1.41, 0.0], [5.01, 5.66, 1.21], [7.2, 4.45, 1.99], [7.2, 4.45, 23.87], [5.01, 5.66, 24.65], [5.36, 8.08, 0.0], [8.16, 5.38, 0.0], [7.16, 9.62, 1.21], [9.35, 8.41, 1.99], [9.35, 8.41, 23.87], [7.16, 9.62, 24.65], [2.16, 3.32, 2.96], [4.34, -0.4, 4.34], [1.49, -0.13, 5.77], [5.8, 0.13, 7.16], [2.96, 0.39, 8.61], [5.05, -3.32, 9.98], [4.39, 0.86, 11.4], [1.36, 1.07, 12.94], [4.2, 0.89, 14.52], [4.96, -3.32, 15.88], [2.8, 0.38, 17.28], [5.69, 0.12, 18.69], [1.4, -0.14, 20.09], [4.28, -0.4, 21.52], [2.13, 3.31, 22.9], [4.32, 7.28, 2.96], [6.5, 3.57, 4.34], [3.64, 3.84, 5.77], [7.97, 4.1, 7.17], [5.12, 4.32, 8.55], [7.3, 0.69, 10.01], [6.6, 4.86, 11.42], [3.42, 5.04, 13.0], [6.37, 4.84, 14.51], [7.11, 0.64, 15.85], [4.95, 4.36, 17.28], [7.84, 4.09, 18.69], [3.55, 3.83, 20.09], [6.44, 3.57, 21.52], [4.28, 7.28, 22.9], [6.47, 11.25, 2.96], [8.65, 7.54, 4.34], [5.8, 7.8, 5.79], [10.12, 8.06, 7.16], [7.28, 8.35, 8.61], [9.44, 4.63, 9.96], [8.75, 8.86, 11.39], [5.65, 9.05, 12.94], [8.53, 8.81, 14.49], [9.28, 4.61, 15.87], [7.11, 8.32, 17.26], [10.0, 8.06, 18.69], [5.71, 7.8, 20.09], [8.59, 7.53, 21.51], [6.44, 11.24, 22.9], [5.08, -2.06, 2.45], [2.16, 0.74, 3.43], [4.35, 2.18, 3.87], [4.35, -2.95, 4.85], [1.49, 2.44, 5.28], [3.65, 1.27, 6.25], [3.67, -1.27, 6.71], [5.84, -2.44, 7.72], [2.96, 2.95, 8.11], [2.95, -2.15, 9.06], [5.28, -0.78, 9.55], [2.22, 2.06, 10.49], [2.2, -0.46, 10.93], [6.12, -0.09, 13.22], [3.35, 2.56, 12.86], [4.21, -1.7, 14.13], [2.07, -0.49, 14.93], [2.05, 2.06, 15.36], [4.98, -0.76, 16.35], [2.8, -2.19, 16.78], [2.82, 2.94, 17.76], [5.68, -2.45, 18.19], [3.54, -1.28, 19.16], [3.54, 1.26, 19.62], [1.41, 2.43, 20.59], [4.27, -2.96, 21.01], [4.29, 2.17, 22.0], [2.11, 0.74, 22.43], [5.05, -2.06, 23.41], [7.23, 1.91, 2.45], [4.31, 4.71, 3.44], [6.5, 6.14, 3.88], [6.5, 1.02, 4.86], [3.64, 6.41, 5.29], [5.8, 5.24, 6.25], [5.8, 2.7, 6.74], [7.96, 1.52, 7.69], [5.06, 6.89, 8.21], [5.1, 1.79, 9.11], [7.29, 3.22, 9.54], [5.03, 6.68, 12.18], [4.36, 3.67, 10.93], [6.52, 2.31, 11.71], [8.29, 3.81, 13.03], [6.41, 2.32, 14.15], [4.22, 3.48, 14.92], [4.23, 6.02, 15.32], [7.13, 3.23, 16.34], [4.96, 1.79, 16.79], [4.97, 6.91, 17.74], [7.84, 1.52, 18.19], [5.7, 2.69, 19.16], [5.7, 5.23, 19.62], [3.56, 6.4, 20.59], [6.43, 1.01, 21.01], [6.45, 6.14, 22.0], [4.27, 4.71, 22.43], [7.2, 1.9, 23.41], [9.38, 5.87, 2.45], [6.46, 8.68, 3.44], [8.65, 10.11, 3.87], [8.65, 4.99, 4.85], [5.79, 10.38, 5.28], [7.96, 9.2, 6.24], [7.96, 6.67, 6.72], [10.12, 5.5, 7.67], [7.26, 10.89, 8.1], [7.2, 5.75, 9.09], [9.47, 7.2, 9.52], [6.51, 10.01, 10.51], [6.65, 7.47, 10.88], [8.76, 6.25, 11.71], [10.45, 7.73, 13.07], [7.64, 10.49, 12.89], [8.49, 6.22, 14.12], [6.32, 7.4, 14.76], [6.36, 9.98, 15.36], [9.28, 7.18, 16.34], [7.1, 5.76, 16.77], [7.12, 10.88, 17.75], [9.99, 5.49, 18.19], [7.85, 6.66, 19.15], [7.85, 9.2, 19.61], [5.72, 10.37, 20.58], [8.58, 4.98, 21.01], [8.6, 10.1, 21.99], [6.42, 8.67, 22.43], [9.36, 5.87, 23.41], [4.49, -1.72, 11.68]]}, "run_times": ["search for forms and paths on the learned potential PET-MAD (161 atoms): 2,041 s on 16 vCPUs (AMD EPYC).", "r²SCAN relaxations of forms, paths and saddles in the DFT code, 11 runs (161 atoms): 12 to 137 s each on one H100.", "force constants on the learned potential PET-MAD, from which DFT's optimiser starts, 10 runs (161 atoms): 36 to 361 s each on 8 vCPUs (AMD EPYC, Intel Xeon).", "search for forms and paths on the learned potential PET-MAD, 9 runs (80 to 161 atoms): 3 to 578 s each on 8 vCPUs (AMD EPYC, Intel Xeon).", "r²SCAN single point, with a search for lower electronic states, in the DFT code, 28 runs (161 to 432 atoms): 26 to 55 s each on one H100.", "PBEsol stresses of the perfect crystal, for its lattice, in the DFT code (3 atoms): 22 s on 16 vCPUs (AMD EPYC).", "PBEsol single point, with a search for lower electronic states, in the DFT code, 21 runs (161 to 432 atoms): 17 to 32 s each on one H100.", "RPBE stresses of the perfect crystal, for its lattice, in the DFT code (3 atoms): 25 s on 16 vCPUs (AMD EPYC).", "RPBE single point, with a search for lower electronic states, in the DFT code, 22 runs (161 to 432 atoms): 17 to 31 s each on one H100.", "r²SCAN single point, with a search for lower electronic states, in the DFT code (162 atoms): 24 s on one H200.", "PBEsol single point, with a search for lower electronic states, in the DFT code (162 atoms): 15 s on one H200.", "r²SCAN relaxations of forms, paths and saddles in the DFT code, 6 runs (80 atoms): 109 to 609 s each on 8 vCPUs (AMD EPYC 9755, Intel Xeon 6975P-C).", "r²SCAN single point, with a search for lower electronic states, in the DFT code, 8 runs (80 to 81 atoms): 170 to 323 s each on 8 vCPUs (AMD EPYC, AMD EPYC 9755).", "PBEsol single point, with a search for lower electronic states, in the DFT code, 4 runs (80 to 81 atoms): 87 to 143 s each on 8 vCPUs (AMD EPYC, AMD EPYC 9755).", "RPBE single point, with a search for lower electronic states, in the DFT code, 4 runs (80 to 81 atoms): 106 to 144 s each on 8 vCPUs (AMD EPYC, AMD EPYC 9755).", "r²SCAN relaxation (80 atoms): 65 s on 8 vCPUs (Intel Xeon).", "r²SCAN relaxation (431 atoms): 15 s on one H100."]}